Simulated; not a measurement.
{"material": "P2₁/m TiS₃(001) on R-3m ScAlCO(01-12)", "family": "junctions of semiconductors and insulators", "design": {"substrate": "ScAlCO", "film": "TiS3", "fit": 1}, "method": "One abrupt interface between two stoichiometric slabs in vacuum, at 0 K, with the film strained to the substrate. Indices are on the axes of each space group's standard setting. Each crystal was relaxed beforehand in r²SCAN+rVV10 in VASP. The learned potential PET-MAD ranked its faces and endings, and with D3 chose the arrangement, and but for magnetic metals and some other magnets set the film's thinning and inner displacements and each slab's far face, which DFT holds as they are. r²SCAN+rVV10 in our DFT code (PAW, 480 eV, dipole correction) relaxed up to 6 Å on each side of the interface, and the same atoms of each slab alone, for up to three pairs of endings. The values are those of the pair with the highest work of separation less the cost of its two cuts, which is the potential's less what the bare slabs gain in DFT. Band edges are those of the unstrained bulk crystals in HSE06, plus any spin–orbit shift from r²SCAN in VASP, lined up by the atoms' potentials in each slab's middle, and followed to the interface along any field there.", "check_against_measurements": {"summary": "The valence offsets were compared with published measurements on 103 pairs, whatever face was measured, and the conduction offsets on 40, many of them derived from measured gaps. They were 0.91 and 0.93 eV off (root mean square). Half of the valence offsets were within 0.38 eV, but 19 missed by over 1 eV, and the worst by 3.9 eV. Sorted afterwards, those with a face that is said to be made neutral by a partly filled plane, or with a warning of a field, did no better than predicting no change, and those with a gap of over 6 eV were about 1.2 eV off. The work and the dipole are unchecked. About a fifth of the library was added after this comparison: most of its magnets, ordered alloys and semimetals, every crystal of over 24 atoms, and those with Pr, Nd or a noble gas.", "properties": {"valence offset": {"bar": "missed, with a mean error in a change of 0.92 eV, against a bar of 0.35 and 1.76 for predicting no change", "least_change_taken_as_resolved": "0.95 eV"}, "conduction offset": {"bar": "missed, with a mean error in a change of 0.70 eV, against a bar of 0.35 and 1.42 for predicting no change", "least_change_taken_as_resolved": "0.95 eV"}}}, "known_limit": "Our DFT code often warns that a k-mesh, which is shifted off Γ, lacks the crystal's symmetry. For 107 bulk crystals with that warning, the HSE06 gaps were within 0.1 eV of VASP's. Its effect on the slabs is untested.", "warnings": ["Nothing tests how far the two crystals would react in time, or whether this interface could be grown. Other faces, endings or oxygen contents can give very different values."], "caution": "Some of these results are doubtful; see the notes after them.", "substrate": {"formula": "ScAlCO", "space_group": "R-3m", "lattice_lengths_A": [3.268, 3.268, 30.049], "face": "(01-12)", "cells_in_the_ending": 1, "outer_planes_before_relaxing": "Al, O at 0.3 Å, C at 0.8 Å, Sc₂ at 1.5 Å (the cut goes through a plane of Al₂O, and leaves it partly filled, with Al)", "on_the_relaxed_bare_face": "each element's outermost atom lies at a depth of 0.0 Å for Al, 0.1 Å for O, 0.4 Å for C and 1.1 Å for Sc", "hse06_gap_eV": 1.17, "r2scan_rvv10_gap_without_spin_orbit_coupling_eV": 0.6, "spin_orbit_coupling_included": false, "bare_ionisation_energy_eV": 3.65, "bare_electron_affinity_eV": 2.48}, "film": {"formula": "TiS3", "space_group": "P2_1/m", "lattice_lengths_A": [4.988, 3.403, 8.81], "face": "(001)", "cells_in_the_ending": 1, "outer_planes_before_relaxing": "S₂, Ti at 1.5 Å, S at 2.4 Å", "on_the_relaxed_bare_face": "each element's outermost atom lies at a depth of 0.0 Å for S and 1.5 Å for Ti", "note": "The lattice lengths are the unstrained crystal's, and the bare levels the strained film's.", "hse06_gap_eV": 1.09, "r2scan_rvv10_gap_without_spin_orbit_coupling_eV": 0.49, "spin_orbit_coupling_included": false, "bare_ionisation_energy_eV": 5.74, "bare_electron_affinity_eV": 4.66}, "fit": "2 cells of TiS₃(001) on 1 of ScAlCO(01-12), with [010] along [2-1-10], in 33.3 Å² and 112 atoms; the film is strained by +2.2% and −4.0% in the plane and +1.2% along its normal", "values": {"valence_offset_eV": -0.56, "conduction_offset_eV": -0.64, "work_of_separation_J_per_m2": 0.53, "shortest_distance_across_A": 2.49, "interface_dipole_eV": 1.53, "alignment": "staggered (type II), with the lower conduction edge in TiS₃ and the higher valence edge in ScAlCO"}, "standard_errors": {"valence_offset_eV": 0.2, "conduction_offset_eV": 0.2, "interface_dipole_eV": 0.2}, "definitions": {"valence_offset_eV": "The film's valence edge less the substrate's.", "conduction_offset_eV": "The film's conduction edge less the substrate's.", "work_of_separation_J_per_m2": "The energy to part the interface into two relaxed slabs, with the film still strained.", "shortest_distance_across_A": "The shortest distance between an atom of the substrate and one of the film.", "interface_dipole_eV": "How far joining raises the film's levels against the substrate's, from where a common vacuum level puts them.", "standard_errors": "Rough allowances for tied endings, a field in a slab, charge in r²SCAN's bands or a semimetal's gap on the k-mesh. They aren't statistical, and leave out the method's own error."}, "search": ["the learned potential PET-MAD, with D3's dispersion, relaxed 32 placings, and has a work of separation of 0.69 J/m² for this one", "ScAlCO ends, before relaxing and in one cell of its face, in Al, O at 0.3 Å, C at 0.8 Å, Sc₂ at 1.5 Å (the cut goes through a plane of Al₂O, and leaves it partly filled, with Al)", "TiS₃ ends, before relaxing and in one cell of its face, in S₂, Ti at 1.5 Å, S at 2.4 Å"], "other_endings": [], "bonding": "shortest distance across 2.49 Å (S–Al, the film's atom first); contacts within 1.17 times their covalent radii and 0.7 Å of both atoms' shortest: S–Al 3.0 per nm² at 2.49 Å", "structure": {"cell_A": [[3.268, 0.0, 0.0], [0.0, 10.192, 0.0], [0.0, 0.0, 61.44]], "symbols": "Al O C Sc Sc C O Al Al O C Sc Sc C O Al Al O C Sc Sc C O Al Al O C Sc Sc C O Al Al O C Sc Sc C O Al Al O C Sc Sc C O Al Al O C Sc Sc C O Al Al O C Sc Sc C O Al S S Ti S S Ti S S S S Ti S S Ti S S S S Ti S S Ti S S S S Ti S S Ti S S S S Ti S S Ti S S S S Ti S S Ti S S", "substrate_atoms": 64, "positions_from_the_learned_potential_A": [[0.0, 9.09, 6.88], [3.27, 7.31, 6.98], [1.63, 9.97, 7.34], [1.63, 6.6, 8.02], [3.27, 1.52, 8.01], [1.63, 2.94, 8.66], [0.0, 5.7, 9.11], [1.63, 9.67, 9.37], [3.27, 3.89, 9.4], [1.63, 7.84, 9.68], [0.0, 0.34, 10.1], [3.27, 6.98, 10.8], [1.63, 1.98, 10.79], [0.0, 3.58, 11.43], [1.63, 6.24, 11.9], [0.0, 10.18, 12.1], [1.63, 4.44, 12.23], [0.0, 8.38, 12.44], [1.63, 0.86, 12.9], [1.63, 7.57, 13.56], [0.0, 2.48, 13.56], [1.63, 4.09, 14.21], [0.0, 6.76, 14.67], [1.63, 0.51, 14.89], [0.0, 4.96, 15.01], [1.63, 8.9, 15.22], [0.0, 1.39, 15.68], [0.0, 8.1, 16.34], [1.63, 3.0, 16.34], [0.0, 4.61, 16.99], [1.63, 7.29, 17.45], [0.0, 1.04, 17.67], [1.63, 5.49, 17.79], [0.0, 9.43, 18.01], [1.63, 1.91, 18.46], [1.63, 8.62, 19.12], [0.0, 3.52, 19.12], [1.63, 5.14, 19.78], [0.0, 7.81, 20.23], [1.63, 1.56, 20.45], [3.27, 6.01, 20.57], [1.63, 9.95, 20.79], [0.0, 2.44, 21.24], [0.0, 9.14, 21.9], [1.63, 4.05, 21.9], [3.27, 5.66, 22.56], [1.63, 8.34, 23.01], [3.27, 2.1, 23.23], [1.63, 6.53, 23.37], [0.0, 0.29, 23.53], [1.63, 2.95, 24.01], [1.63, 9.74, 24.65], [3.27, 4.55, 24.7], [1.64, 6.16, 25.34], [0.0, 8.86, 25.73], [1.63, 2.64, 26.07], [0.0, 7.03, 26.11], [1.63, 0.83, 26.32], [3.27, 3.59, 26.79], [3.27, 10.06, 27.41], [1.63, 5.01, 27.51], [0.01, 6.72, 28.09], [1.63, 9.37, 28.37], [1.64, 7.59, 28.7], [0.02, 9.6, 54.56], [0.04, 2.47, 54.55], [1.66, 3.5, 53.02], [1.66, 0.94, 52.16], [0.03, 3.49, 51.24], [0.03, 0.94, 50.37], [1.66, 1.97, 48.85], [1.67, 10.12, 48.82], [0.02, 3.35, 45.73], [0.04, 1.3, 45.72], [1.66, 2.33, 44.19], [1.66, 9.97, 43.32], [0.03, 2.33, 42.39], [0.03, 9.97, 41.52], [1.66, 0.81, 40.0], [1.67, 3.86, 39.97], [0.02, 2.19, 36.89], [0.04, 0.14, 36.87], [1.66, 1.17, 35.35], [1.66, 3.73, 34.43], [0.03, 1.17, 33.56], [0.03, 3.75, 32.63], [1.66, 9.85, 31.33], [1.67, 2.7, 31.13], [0.02, 4.51, 54.56], [0.04, 7.57, 54.55], [1.66, 8.59, 53.02], [1.66, 6.04, 52.16], [0.03, 8.59, 51.24], [0.03, 6.03, 50.37], [1.66, 7.06, 48.85], [1.67, 5.02, 48.82], [0.02, 8.44, 45.73], [0.04, 6.4, 45.72], [1.66, 7.43, 44.19], [1.66, 4.88, 43.32], [0.03, 7.43, 42.39], [0.03, 4.87, 41.52], [1.66, 5.9, 40.0], [1.67, 8.96, 39.97], [0.02, 7.28, 36.89], [0.04, 5.24, 36.87], [1.66, 6.27, 35.35], [1.66, 8.81, 34.53], [0.03, 6.27, 33.54], [0.03, 8.78, 32.77], [1.66, 4.74, 31.05], [1.66, 7.8, 31.13]], "relaxed_positions_A": [[0.0, 9.09, 6.88], [3.27, 7.31, 6.98], [1.63, 9.97, 7.34], [1.63, 6.6, 8.02], [3.27, 1.52, 8.01], [1.63, 2.94, 8.66], [0.0, 5.7, 9.11], [1.63, 9.67, 9.37], [3.27, 3.89, 9.4], [1.63, 7.84, 9.68], [0.0, 0.34, 10.1], [3.27, 6.98, 10.8], [1.63, 1.98, 10.79], [0.0, 3.58, 11.43], [1.63, 6.24, 11.9], [0.0, 10.18, 12.1], [1.63, 4.44, 12.23], [0.0, 8.38, 12.44], [1.63, 0.86, 12.9], [1.63, 7.57, 13.56], [0.0, 2.48, 13.56], [1.63, 4.09, 14.21], [0.0, 6.76, 14.67], [1.63, 0.51, 14.89], [0.0, 4.96, 15.01], [1.63, 8.9, 15.22], [0.0, 1.39, 15.68], [0.0, 8.1, 16.34], [1.63, 3.0, 16.34], [0.0, 4.61, 16.99], [1.63, 7.29, 17.45], [0.0, 1.04, 17.67], [1.63, 5.49, 17.79], [0.0, 9.43, 18.01], [1.63, 1.91, 18.46], [1.63, 8.62, 19.12], [0.0, 3.52, 19.12], [1.63, 5.14, 19.78], [0.0, 7.81, 20.23], [1.63, 1.56, 20.45], [3.27, 6.01, 20.57], [1.63, 9.95, 20.79], [0.0, 2.44, 21.24], [0.0, 9.14, 21.9], [1.63, 4.05, 21.9], [3.27, 5.66, 22.56], [1.63, 8.34, 23.01], [3.27, 2.08, 23.23], [1.63, 6.53, 23.36], [0.0, 0.28, 23.54], [1.63, 2.96, 24.0], [1.63, 9.7, 24.66], [3.27, 4.55, 24.69], [1.64, 6.15, 25.34], [0.0, 8.85, 25.75], [1.64, 2.61, 26.05], [0.0, 7.03, 26.11], [1.63, 0.81, 26.29], [3.27, 3.55, 26.77], [3.27, 10.1, 27.4], [1.64, 5.0, 27.49], [0.0, 6.68, 28.1], [1.63, 9.35, 28.35], [1.64, 7.58, 28.67], [0.02, 9.61, 54.59], [0.03, 2.48, 54.59], [1.66, 3.51, 53.06], [1.66, 0.95, 52.19], [0.02, 3.5, 51.27], [0.02, 0.95, 50.4], [1.66, 1.98, 48.88], [1.66, 10.13, 48.86], [0.02, 3.36, 45.77], [0.03, 1.31, 45.75], [1.66, 2.34, 44.23], [1.66, 9.98, 43.35], [0.02, 2.34, 42.43], [0.02, 9.98, 41.56], [1.66, 0.82, 40.04], [1.66, 3.87, 40.01], [0.02, 2.2, 36.92], [0.03, 0.15, 36.91], [1.66, 1.18, 35.38], [1.66, 3.73, 34.49], [0.02, 1.18, 33.58], [0.02, 3.73, 32.68], [1.66, 9.88, 31.33], [1.66, 2.72, 31.12], [0.02, 4.52, 54.59], [0.03, 7.58, 54.59], [1.66, 8.6, 53.06], [1.66, 6.05, 52.19], [0.02, 8.6, 51.27], [0.02, 6.04, 50.4], [1.66, 7.07, 48.88], [1.66, 5.03, 48.86], [0.02, 8.45, 45.77], [0.03, 6.41, 45.75], [1.66, 7.44, 44.23], [1.66, 4.89, 43.35], [0.02, 7.44, 42.43], [0.02, 4.88, 41.56], [1.66, 5.91, 40.04], [1.66, 8.97, 40.01], [0.02, 7.29, 36.92], [0.03, 5.25, 36.91], [1.66, 6.28, 35.38], [1.66, 8.81, 34.55], [0.02, 6.27, 33.57], [0.02, 8.8, 32.78], [1.66, 4.77, 31.15], [1.65, 7.83, 31.15]], "largest_force_eV_per_A": 0.038}, "notes_on_the_results": {"warnings": ["The slab of ScAlCO carries a field, by which its levels are put 0.13 eV higher at the interface than in its middle. The values are less sure for that.", "ScAlCO's bare levels, and so the dipole, are those of its partly filled plane, and may be far from a real surface's. So may the line-up, where the crystals hardly bond.", "In r²SCAN's narrower gaps the two crystals' bands overlap, so charge that passes between them may make the offsets too small."]}, "run_times": ["structure search with the learned potential PET-MAD and D3 (112 atoms): 171 s on 16 vCPUs (Intel Xeon).", "r²SCAN+rVV10 potentials and edges of a bulk crystal in our DFT code, 2 runs (8 atoms): 4 to 5 s each on 16 vCPUs (AMD EPYC).", "HSE06 band edges of a bulk crystal in our DFT code, 2 runs (8 atoms): 6 s each on 16 vCPUs (AMD EPYC).", "r²SCAN+rVV10 relaxation of a slab in our DFT code, 3 runs (48 to 112 atoms): 33 to 856 s each on 16 vCPUs (Intel Xeon).", "r²SCAN+rVV10 single point of a slab in our DFT code, 3 runs (48 to 112 atoms): 20 to 224 s each on 16 vCPUs (Intel Xeon)."]}